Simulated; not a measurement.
{"property": "how strain changes a point defect's energies", "host": "hexagonal La2O3", "formula": "La2O3", "defect": "Hf on a site of La paired with Sr on a site of La", "symbol": "Hf_La–Sr_La", "method": "Plane-wave PAW DFT, in a supercell of 120 sites with one k-point away from Γ, Gaussian smearing of 0.01 eV and no symmetry, at 0 K and without vibrations, dispersion or spin–orbit coupling. Each charge starts from its own lowest site, structure and spin, which a search of many sites, rebonded shapes and random moves had found in r²SCAN and HSE06, without strain and with an older build. HSE06 relaxed the atoms to 0.005 eV/Å without strain, and to 0.01 at each strain of the series. DD-r²SCAN and r²SCAN each moved the atoms again, without strain. Each method has its own lattice and elastic constants, and its cutoff's middle is 510 eV in HSE06, 570 eV in DD-r²SCAN and 570 eV in r²SCAN. DD-r²SCAN is a dielectric-dependent global hybrid on r²SCAN, whose 22.5% of exact exchange is the inverse of r²SCAN's optical permittivity. Each relaxed cell was searched for lower electronic states, with an open shell's net spin held. A strained one starts from the unstrained structure and magnetic order, so another form may come lower under strain. Dipoles come from the stress less the perfect supercell's, averaged over the defect's own symmetry. Charged formation energies have Kumagai and Oba's correction, with r²SCAN's static permittivity and its slope in the strain. Their dipoles take the band edge's own slope, in place of the program's estimated offset.", "known_error": "Against measurements, and as a share of their mean size, HSE06 missed the volumes of 12 dopants in Si, Ge, GaAs and diamond by 20% on average, the pressure shifts of 16 levels in Si, Ge, GaAs and InP by 19%, and the traceless dipoles of 6 defects in Si and diamond by 26%, with every clear sign right. Most of those levels' shifts are largely the band's own. No other host was checked, and so no oxide or nitride.", "definitions": "Strain and stress are positive in tension. The conventional cell's a lies along x and its b in the plane of x and y, and tensors are listed as xx, yy, zz, yz, xz and xy. The elastic dipole is minus the formation energy's slope in the strain, with the atoms' chemical potentials fixed. The relaxation volume is that energy's slope in the pressure, where 1 Å³ is 6.24 meV/GPa. It's the crystal's change of volume at a fixed number of sites. An atom's listed neighbours are only its nearest, and may leave out bonds that are over about a tenth longer. A charged defect's values depend on where its electrons go, and have the Fermi level tied to the valence band's top unless they name the conduction band. Where a strain splits either edge, dipoles and slopes take its mean, while the series takes the highest valence state and the lowest conduction one. In this host two valleys of the valence band's top are nearly level, so its slope is a blend of theirs. Under biaxial strain the crystal is a film on the named plane with a free face, and under uniaxial stress a bar along the named direction with free sides, both by linear elasticity. Slopes are for the printed orientation under each equivalent plane or direction. The series takes at each sign the one that lowers the energy most, as if the defect could turn. Each charge is oriented and turned by itself, so the difference of two charges' printed slopes needn't be a level's. The values hold only for the printed form and its copies under the host's symmetry. Any form on an unlike site or along an unlike bond wasn't strained, though it can lie close in energy and have slopes of the other sign.", "notes": ["By the search it can also take the charge +1, at which it wasn't strained.", "All the methods share a supercell and k-point that needn't have the host's symmetry. Where an unpaired electron has nearly equal orbitals to choose from, that can pick one or turn the dipole.", "In HSE06 the charge -1 has a carrier that is only weakly bound, and spreads over many atoms. Its dipole's shape and axis may follow the supercell and its k-point, so those, its slopes and its series away from pure pressure are unreliable in every method.", "In HSE06 the charge -2 has a carrier that is only weakly bound, and spreads over many atoms. Its dipole's shape and axis may follow the supercell and its k-point, so those, its slopes and its series away from pure pressure are unreliable in every method.", "In HSE06 even the far atoms around the charge -2 moved by a mean 0.10 Å, so its dipole probably depends on the supercell."], "host_crystal": {"space_group": "P-3m1", "a_b_c_Å": {"HSE06": [3.919, 3.919, 6.139], "DD-r²SCAN": [3.923, 3.923, 6.111], "r²SCAN": [3.935, 3.935, 6.127]}, "volume_per_atom_Å3": {"HSE06": 16.33, "DD-r²SCAN": 16.29, "r²SCAN": 16.43}, "bulk_modulus_GPa": {"HSE06": 117, "DD-r²SCAN": 121, "r²SCAN": 116}, "elastic_constants_in_HSE06_GPa": {"C11": 215, "C12": 127, "C13": 83, "C14": 35, "C24": -35, "C33": 138, "C44": 63, "C56": 35, "C66": 44}, "band_gap_eV": {"HSE06": 5.28, "DD-r²SCAN": 6.05, "r²SCAN": 4.23}, "gap_under_pressure_meV_per_GPa": {"HSE06": 5.2, "DD-r²SCAN": 3.0, "r²SCAN": 1.8}, "dipole_to_add_per_unit_charge_for_the_conduction_band_in_HSE06_eV": [3.6, 3.6, -1.3, 0.0, 0.0, 0.0]}, "states": [{"charge": 0, "net_spin_μB": 0, "structure_in_HSE06": {"point_group_within_0.1_Å": "1", "in_words": "One Hf has 6 O at 2.08 to 2.20 Å, and lies 0.19 Å from a site of La, which in the perfect crystal has 7 neighbours at a mean 2.53 Å. One Sr has 5 O at 2.41 to 2.71 Å, and lies on a site of La, which in the perfect crystal has 7 neighbours at a mean 2.53 Å. The host's other largest moves are O by 1.08 Å, O by 0.54 Å, O by 0.50 Å and O by 0.49 Å.", "nearest_atoms_Å": ["Sr 0.94 -1.67 -0.11", "Hf -0.94 1.67 0.11", "O -0.99 -0.15 -0.90", "O 0.60 0.83 1.34", "O 0.67 2.60 -0.90", "O -2.56 2.61 -0.89", "O -2.50 0.79 1.33", "O -0.94 3.52 1.29", "O 3.02 -0.56 -0.63", "O 1.03 -4.04 -0.75", "O 1.00 -1.73 -2.59", "O -1.05 -2.76 1.37", "O -0.93 1.67 -3.60"]}, "Bader_charges_and_volumes_in_HSE06": "Hf +2.72 e and 10.4 Å³; Sr +1.59 e and 17.1 Å³; the perfect host's La +2.13 e and 18.6 Å³; the perfect host's O -1.42 e and 14.8 Å³", "elastic_dipole_eV": {"HSE06": [-3.5, -3.5, 3.0, -0.8, 0.0, -0.7], "DD-r²SCAN": [-5.9, -5.7, 1.7, -0.7, 0.0, -0.7], "r²SCAN": [-5.4, -5.1, 1.8, -0.6, 0.0, -0.6]}, "relaxation_volume_Å3": {"HSE06": 0.7, "DD-r²SCAN": -1.4, "r²SCAN": -1.1}, "slopes_of_the_formation_energy": {"meV_per_%_of_biaxial_strain": {"(0 0 1)": {"HSE06": 106, "DD-r²SCAN": 137, "r²SCAN": 129}}, "meV_per_%_of_strain_under_uniaxial_stress": {"[1 0 0]": {"HSE06": 10, "DD-r²SCAN": 22, "r²SCAN": 22}, "[1 1 0]": {"HSE06": 33, "DD-r²SCAN": 38, "r²SCAN": 35}, "[0 1 0]": {"HSE06": 11, "DD-r²SCAN": 19, "r²SCAN": 18}}}}, {"charge": -1, "net_spin_μB": 1, "structure_in_HSE06": {"point_group_within_0.04_Å": "1", "in_words": "One Hf has 6 O at 2.09 to 2.18 Å, and lies 0.20 Å from a site of La, which in the perfect crystal has 7 neighbours at a mean 2.53 Å. One Sr has 4 O at 2.41 to 2.56 Å, 1 O at 2.71 Å and 1 O at 2.90 Å, and lies on a site of La, which in the perfect crystal has 7 neighbours at a mean 2.53 Å. The host's other largest moves are O by 1.06 Å, O by 0.51 Å, O by 0.51 Å and O by 0.49 Å.", "nearest_atoms_Å": ["Hf 0.93 1.66 0.11", "Sr -0.93 -1.67 -0.11", "O 0.99 -0.16 -0.90", "O 2.51 2.58 -0.92", "O -0.68 2.60 -0.90", "O -0.62 0.82 1.34", "O 2.49 0.79 1.32", "O 0.94 3.50 1.29", "O -3.02 -0.56 -0.61", "O -1.00 -4.03 -0.76", "O -0.97 -1.72 -2.60", "O 1.07 -2.74 1.37", "O 0.98 1.70 -3.59"]}, "Bader_charges_and_volumes_in_HSE06": "Hf +2.71 e and 10.3 Å³; Sr +1.59 e and 17.1 Å³", "elastic_dipole_eV": {"HSE06": [0.1, 0.9, 4.4, -0.7, -0.1, 0.1], "DD-r²SCAN": [-2.3, -1.3, 2.8, -0.6, 0.0, 0.1], "r²SCAN": [-1.6, -0.6, 2.2, -0.5, 0.0, 0.2]}, "relaxation_volume_Å3": {"HSE06": 4.0, "DD-r²SCAN": 1.5, "r²SCAN": 1.4}, "relaxation_volume_with_the_Fermi_level_at_the_conduction_band_Å3": {"HSE06": 3.1, "DD-r²SCAN": 1.0, "r²SCAN": 1.1}, "slopes_of_the_formation_energy": {"meV_per_%_of_biaxial_strain": {"(0 0 1)": {"HSE06": 43, "DD-r²SCAN": 71, "r²SCAN": 51}}, "meV_per_%_of_strain_under_uniaxial_stress": {"[1 0 0]": {"HSE06": 7, "DD-r²SCAN": 17, "r²SCAN": 14}, "[1 1 0]": {"HSE06": 6, "DD-r²SCAN": 10, "r²SCAN": 5}, "[0 1 0]": {"HSE06": 9, "DD-r²SCAN": 14, "r²SCAN": 10}}}}, {"charge": -2, "net_spin_μB": 0, "structure_in_HSE06": {"point_group_within_0.1_Å": "1", "in_words": "One Hf has 6 O at 2.08 to 2.17 Å, and lies 0.20 Å from a site of La, which in the perfect crystal has 7 neighbours at a mean 2.53 Å. One Sr has 4 O at 2.41 to 2.56 Å, 1 O at 2.72 Å and 1 O at 2.88 Å, and lies on a site of La, which in the perfect crystal has 7 neighbours at a mean 2.53 Å. The host's other largest moves are O by 1.04 Å, O by 0.53 Å, O by 0.52 Å and O by 0.49 Å.", "nearest_atoms_Å": ["Hf 0.93 1.66 0.11", "Sr -0.93 -1.66 -0.11", "O 2.48 2.56 -0.94", "O 0.99 -0.17 -0.90", "O -0.68 2.60 -0.90", "O -0.63 0.81 1.34", "O 2.49 0.79 1.32", "O 0.94 3.49 1.28", "O -3.01 -0.55 -0.59", "O -0.98 -4.02 -0.76", "O -0.95 -1.71 -2.59", "O 1.09 -2.73 1.38", "O 1.00 1.71 -3.57"]}, "Bader_charges_and_volumes_in_HSE06": "Hf +2.70 e and 10.3 Å³; Sr +1.58 e and 17.0 Å³", "elastic_dipole_eV": {"HSE06": [5.1, 6.5, 6.0, -0.6, -0.1, -0.3], "DD-r²SCAN": [2.6, 4.2, 3.9, -0.5, 0.0, -0.2], "r²SCAN": [3.3, 4.9, 2.6, -0.5, -0.1, -0.2]}, "relaxation_volume_Å3": {"HSE06": 8.1, "DD-r²SCAN": 5.0, "r²SCAN": 4.3}, "relaxation_volume_with_the_Fermi_level_at_the_conduction_band_Å3": {"HSE06": 6.4, "DD-r²SCAN": 4.0, "r²SCAN": 3.7}, "slopes_of_the_formation_energy": {"meV_per_%_of_biaxial_strain": {"(0 0 1)": {"HSE06": -44, "DD-r²SCAN": -18, "r²SCAN": -49}}, "meV_per_%_of_strain_under_uniaxial_stress": {"[1 0 0]": {"HSE06": -2, "DD-r²SCAN": 6, "r²SCAN": 0}, "[1 1 0]": {"HSE06": -7, "DD-r²SCAN": -5, "r²SCAN": -12}, "[0 1 0]": {"HSE06": -14, "DD-r²SCAN": -12, "r²SCAN": -15}}}}], "levels": [{"transition": "(0/-1)", "above_the_valence_band_eV": {"HSE06": 4.81, "DD-r²SCAN": 5.31, "r²SCAN": 4.01}, "growth_of_its_distance_from_the_valence_band_meV_per_GPa": {"HSE06": 21, "DD-r²SCAN": 18, "r²SCAN": 16}, "growth_of_its_distance_from_the_conduction_band_meV_per_GPa": {"HSE06": -15, "DD-r²SCAN": -15, "r²SCAN": -14}}, {"transition": "(-1/-2)", "above_the_valence_band_eV": {"HSE06": 4.99, "DD-r²SCAN": 5.56, "r²SCAN": 4.21}, "growth_of_its_distance_from_the_valence_band_meV_per_GPa": {"HSE06": 26, "DD-r²SCAN": 22, "r²SCAN": 18}, "growth_of_its_distance_from_the_conduction_band_meV_per_GPa": {"HSE06": -20, "DD-r²SCAN": -19, "r²SCAN": -16}}], "agreement_of_the_methods": "Each of the defect's volumes and slopes has 3 methods. Of the 20 that aren't close to zero, they differ on the sign of 1 (the volume of the charge 0), and their range is a median 41% of the largest size. They agree on the order of the charges' volumes.", "series_in_HSE06": {"hydrostatic_pressure": {"volume_change_%": [-1.5, 0.0, 1.5], "pressure_GPa": [1.81, 0.0, -1.7], "band_gap_eV": [5.284, 5.28, 5.272], "charge_0": {"change_in_formation_energy_meV": [-3, 0, -20], "mean_distance_from_Hf_to_its_6_nearest_O_Å": [2.137, 2.139, 2.141], "mean_distance_from_Sr_to_its_4_nearest_O_Å": [2.469, 2.479, 2.489]}, "charge_-1": {"change_in_formation_energy_meV": [30, 0, -58], "mean_distance_from_Hf_to_its_6_nearest_O_Å": [2.131, 2.133, 2.135], "mean_distance_from_Sr_to_its_4_nearest_O_Å": [2.465, 2.476, 2.486]}, "charge_-2": {"change_in_formation_energy_meV": [70, 0, -101], "mean_distance_from_Hf_to_its_6_nearest_O_Å": [2.127, 2.129, 2.131], "mean_distance_from_Sr_to_its_4_nearest_O_Å": [2.462, 2.472, 2.482]}, "(0/-1)_above_the_valence_band_eV": [4.839, 4.806, 4.768], "(-1/-2)_above_the_valence_band_eV": [5.031, 4.991, 4.948]}, "biaxial_strain_on_(0 0 1)": {"strain_%": [-2.0, -1.0, 0.0, 1.0, 2.0], "stress_GPa": [-5.24, -2.52, 0.0, 2.3, 4.39], "volume_change_per_unit_strain": 0.79, "band_gap_eV": [5.377, 5.353, 5.28, 5.163, 5.05], "rise_of_the_valence_top_beyond_its_mean_slope_meV": [62, 15, 0, 29, 56], "charge_0": {"change_in_formation_energy_meV": [-279, -124, 0, 87, 131], "mean_distance_from_Hf_to_its_6_nearest_O_Å": [2.135, 2.137, 2.139, 2.141, 2.142], "mean_distance_from_Sr_to_its_4_nearest_O_Å": [2.454, 2.466, 2.479, 2.493, 2.508]}, "charge_-1": {"change_in_formation_energy_meV": [-210, -73, 0, -7, -57], "mean_distance_from_Hf_to_its_6_nearest_O_Å": [2.129, 2.131, 2.133, 2.135, 2.136], "mean_distance_from_Sr_to_its_4_nearest_O_Å": [2.451, 2.463, 2.476, 2.49, 2.504]}, "charge_-2": {"change_in_formation_energy_meV": [-103, -2, 0, -124, -294], "mean_distance_from_Hf_to_its_6_nearest_O_Å": [2.125, 2.127, 2.129, 2.131, 2.132], "mean_distance_from_Sr_to_its_4_nearest_O_Å": [2.447, 2.459, 2.472, 2.486, 2.5]}, "(0/-1)_above_the_valence_band_eV": [4.876, 4.857, 4.806, 4.712, 4.619], "(-1/-2)_above_the_valence_band_eV": [5.098, 5.062, 4.991, 4.874, 4.755]}, "uniaxial_stress_along_[1 0 0]_unless_another_is_named": {"strain_%": [-1.0, 0.0, 1.0], "stress_GPa": [-0.83, 0.0, 0.81], "volume_change_per_unit_strain": 0.13, "band_gap_eV": [5.257, 5.28, 5.249], "rise_of_the_valence_top_beyond_its_mean_slope_meV": [35, 0, 14], "charge_0": {"direction": ["[1 1 0]", null, "[1 0 0]"], "change_in_formation_energy_meV": [-43, 0, 0], "mean_distance_from_Hf_to_its_6_nearest_O_Å": [2.138, 2.139, 2.139], "mean_distance_from_Sr_to_its_4_nearest_O_Å": [2.475, 2.479, 2.481]}, "charge_-1": {"direction": ["[0 1 0]", null, "[1 1 0]"], "change_in_formation_energy_meV": [-54, 0, -19], "mean_distance_from_Hf_to_its_6_nearest_O_Å": [2.132, 2.133, 2.133], "mean_distance_from_Sr_to_its_4_nearest_O_Å": [2.472, 2.476, 2.478]}, "charge_-2": {"direction": ["[1 0 0]", null, "[0 1 0]"], "change_in_formation_energy_meV": [-77, 0, -47], "mean_distance_from_Hf_to_its_6_nearest_O_Å": [2.129, 2.129, 2.13], "mean_distance_from_Sr_to_its_4_nearest_O_Å": [2.471, 2.472, 2.476]}, "(0/-1)_above_the_valence_band_eV": [4.795, 4.806, 4.788], "(-1/-2)_above_the_valence_band_eV": [4.969, 4.991, 4.964]}}, "run_times": ["HSE06 relaxation and search for lower states of the perfect supercell, in the DFT code (120 atoms): 48 s on one H200.", "HSE06 relaxation and search for lower states, in the DFT code, 3 runs (120 atoms): 35 to 38 s each on one H100.", "HSE06 relaxations and searches for lower states under strain of the perfect supercell, in the DFT code, 5 runs (120 atoms): 47 to 87 s each on one H200.", "HSE06 relaxations and searches for lower states under strain, in the DFT code, 3 runs (120 atoms): 227 to 279 s each on one H100.", "DD-r²SCAN relaxation and search for lower states of the perfect supercell, in the DFT code (120 atoms): 39 s on one H200.", "DD-r²SCAN relaxation and search for lower states, in the DFT code, 3 runs (120 atoms): 49 to 70 s each on one H100.", "r²SCAN relaxation and search for lower states of the perfect supercell, in the DFT code (120 atoms): 177 s on 8 vCPUs (AMD EPYC).", "r²SCAN relaxation and search for lower states, in the DFT code, 3 runs (120 atoms): 419 to 543 s each on 8 vCPUs (AMD EPYC 9755)."]}